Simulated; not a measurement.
{"material": "Cmcm Hf₃AlN(001) on P-4m2 InGaAs₂(112) [zincblende (110)]", "family": "metals on semiconductors and insulators", "design": {"substrate": "InGaAs2", "film": "Hf3AlN", "fit": 1}, "method": "One abrupt interface between two stoichiometric slabs in vacuum, at 0 K, with the film strained to the substrate. Indices are on the axes of each space group's standard setting. Each crystal was relaxed beforehand in r²SCAN+rVV10 in VASP. The learned potential PET-MAD ranked its faces and endings, and with D3 chose the arrangement, and but for magnetic metals and some other magnets set the film's thinning and inner displacements and each slab's far face, which DFT holds as they are. r²SCAN+rVV10 in our DFT code (PAW, 480 eV, dipole correction) relaxed up to 6 Å on each side of the interface, and the same atoms of each slab alone, for up to three pairs of endings. The values are those of the pair with the highest work of separation less the cost of its two cuts, which is the potential's less what the bare slabs gain in DFT. Band edges are those of the unstrained bulk crystals in HSE06, plus any spin–orbit shift from r²SCAN in VASP, lined up by the atoms' potentials in each slab's middle, and followed to the interface along any field there.", "check_against_measurements": {"summary": "The barriers were compared with published measurements on 249 pairs, whatever face was measured and with a pair's two barriers related by its measured gap, and were 0.45 eV off for electrons and 0.53 for holes (root mean square), with the largest misses on wide gaps. Their differences between two substrates under one metal beat predicting none, though for electrons only narrowly without the gaps of over 5 eV, but those between two metals on one substrate didn't: they were 0.44 eV off against 0.38, though 70% of those measured at 0.2 eV or more had the right sign. The works were compared with those of 62 pairs, mostly from liquid drops on ceramics or glass and then raised by 28% (the median by which the solid metals' calculated surface energies exceed their liquids' measured surface tensions), and were 0.76 J/m² too high on average, most of all on nitrides, SiC and diamond, and their differences were worse than predicting none (1.04 against 0.54 J/m²). The dipole is unchecked. Where two metals' barriers were calculated to differ by 0.65 eV or more, the measured difference was typically a third of that, so a ranking of metals is the calculation's, and may not hold in real contacts. The 25 electron barriers that were calculated at 0.6 eV or less, with 1.5 eV or more for holes, were 0.5 eV too low on average. About a fifth of the library was added after this comparison: most of its magnets, ordered alloys and semimetals, every crystal of over 24 atoms, and those with Pr, Nd or a noble gas. Eleven electron barriers with those metals, seven of them Cr's, were then 0.77 eV off, or 0.43 without Cr on BN, which was 2.2 eV too low. Three more were stopped unfinished.", "properties": {"electron barrier": {"bar": "missed, with an error in a change of substrate of 0.63 eV, against a bar of 0.40 and 1.31 for predicting no change", "least_change_taken_as_resolved": "0.65 eV"}, "hole barrier": {"bar": "missed, with an error in a change of substrate of 0.80 eV, against a bar of 0.40 and 1.71 for predicting no change", "least_change_taken_as_resolved": "0.8 eV"}}, "failed": {"a barrier's change between two metals on one substrate": "an error of 0.44 eV, against a bar of 0.40 and 0.38 for predicting no change", "work of separation": "an error in a change of 1.04 J/m², against a bar of 0.45 and 0.54 for predicting no change"}}, "known_limit": "Against measurements of liquid metals on crystals with a gap, this method's works of separation did worse than predicting no change. They are those of ideal, clean faces, and can be many times the measured ones, above all on diamond, SiC and nitrides.", "warnings": ["InGaAs₂ is a small ordered cell, which stands for a crystal whose mixed atoms are usually disordered. Its gap and band edges may differ from a random one's by a few tenths of an eV.", "Nothing tests how far the two crystals would react in time, or whether this interface could be grown. Other faces, endings or oxygen contents can give very different values."], "caution": "Some of these results are doubtful; see the notes after them.", "substrate": {"formula": "InGaAs2", "space_group": "P-4m2", "lattice_lengths_A": [4.129, 4.129, 5.929], "face": "(112)", "cells_in_the_ending": 1, "outer_planes_before_relaxing": "InGaAs₂, InGaAs₂ at 2.2 Å", "on_the_relaxed_bare_face": "each element's outermost atom lies at a depth of 0.0 Å for As, 0.7 Å for In and 0.8 Å for Ga", "hse06_gap_eV": 0.56, "r2scan_rvv10_gap_without_spin_orbit_coupling_eV": 0.33, "spin_orbit_coupling_included": true, "bare_ionisation_energy_eV": 5.04, "bare_electron_affinity_eV": 4.49}, "film": {"formula": "Hf3AlN", "space_group": "Cmcm", "lattice_lengths_A": [3.295, 11.325, 8.834], "face": "(001)", "cells_in_the_ending": 1, "outer_planes_before_relaxing": "Hf, N at 0.4 Å, Hf at 0.7 Å, HfAl at 2.6 Å", "on_the_relaxed_bare_face": "each element's outermost atom lies at a depth of 0.0 Å for Hf, 0.2 Å for N and 2.4 Å for Al", "note": "The lattice lengths are the unstrained crystal's, and the bare levels the strained film's.", "bare_work_function_eV": 3.71}, "fit": "5 cells of Hf₃AlN(001) on 2 of InGaAs₂(112), with [5-10] along [20-1], in 97.2 Å² and 163 atoms; the film is strained by +3.1% and +1.0% in the plane and −1.1% along its normal", "values": {"electron_barrier_eV": 0.09, "hole_barrier_eV": 0.47, "work_of_separation_J_per_m2": 2.07, "shortest_distance_across_A": 2.56, "interface_dipole_eV": -0.87}, "standard_errors": {"electron_barrier_eV": 0.2, "hole_barrier_eV": 0.2, "interface_dipole_eV": 0.2}, "definitions": {"electron_barrier_eV": "The substrate's conduction edge less the Fermi level.", "hole_barrier_eV": "The Fermi level less the substrate's valence edge.", "work_of_separation_J_per_m2": "The energy to part the interface into two relaxed slabs, with the film still strained.", "shortest_distance_across_A": "The shortest distance between an atom of the substrate and one of the film.", "interface_dipole_eV": "How far joining raises the film's levels against the substrate's, from where a common vacuum level puts them.", "standard_errors": "Rough allowances for tied endings, a field in a slab, charge in r²SCAN's bands or a semimetal's gap on the k-mesh. They aren't statistical, and leave out the method's own error."}, "search": ["the learned potential PET-MAD, with D3's dispersion, relaxed 32 placings of 2 pairs of endings, and has a work of separation of 2.15 J/m² for this one", "InGaAs₂ ends, before relaxing and in one cell of its face, in InGaAs₂, InGaAs₂ at 2.2 Å", "Hf₃AlN ends, before relaxing and in one cell of its face, in Hf, N at 0.4 Å, Hf at 0.7 Å, HfAl at 2.6 Å", "InGaAs₂'s indices are on its ordered cell's axes, and its (112) is the (110) face of its parent zincblende"], "other_endings": ["in the same DFT with Hf₃AlN ending in HfAl, Hf at 1.8 Å, N at 2.2 Å, Hf at 2.6 Å, which ranks 0.09 J/m² behind: electron barrier 0.13 eV, hole barrier 0.43 eV, dipole −0.65 eV and work of separation 1.96 J/m², with a bare work function of 3.97 eV for Hf₃AlN and Al–Ga nearest across (its joined cell's furthest atom, of In, moved 0.61 Å; less sure, for charge in r²SCAN's own bands)"], "bonding": "shortest distance across 2.56 Å (Hf–As, the film's atom first); contacts within 1.17 times their covalent radii and 0.7 Å of both atoms' shortest: Hf–As 8.2 per nm² at 2.56–3.21 Å, Hf–Ga 6.2 per nm² at 2.87–3.24 Å, Hf–In 6.2 per nm² at 2.94–3.24 Å", "structure": {"cell_A": [[5.839, 8.321, 0.0], [-5.839, 8.321, 0.0], [0.0, 0.0, 48.0]], "symbols": "As In Ga As As In Ga As As In Ga As As In Ga As As In Ga As As In Ga As As In Ga As As In Ga As As In Ga As As In Ga As As In Ga As As In Ga As As In Ga As As In Ga As As In Ga As As In Ga As As In Ga As As In Ga As As In Ga As As In Ga As As In Ga As As In Ga As Hf Al Hf N Hf Hf Al Hf N Hf Hf Al Hf N Hf Hf Al Hf N Hf Hf Al Hf N Hf Hf Al Hf N Hf Hf Al Hf N Hf Hf Al Hf N Hf Hf Al Hf N Hf Hf Al Hf N Hf Hf Al Hf N Hf Hf Al Hf N Hf Hf Al Hf N Hf Hf Al Hf N Hf Hf Al Hf N Hf", "substrate_atoms": 88, "positions_from_the_learned_potential_A": [[-1.53, 10.0, 6.74], [-0.41, 3.92, 7.48], [5.42, 8.0, 7.54], [4.08, 6.08, 6.9], [1.47, 7.96, 9.08], [-2.9, 10.12, 9.01], [2.93, 5.97, 9.09], [1.48, 3.97, 9.25], [-1.47, 14.24, 11.13], [-0.02, 8.09, 11.25], [-0.02, 3.9, 11.24], [-1.51, 10.24, 11.27], [1.46, 3.85, 13.22], [2.92, 6.02, 13.3], [-2.92, 10.18, 13.3], [1.46, 8.18, 13.39], [-1.46, 10.13, 15.3], [-0.0, 12.29, 15.38], [-0.0, 8.13, 15.38], [-1.46, 14.46, 15.47], [1.46, 8.08, 17.38], [-2.92, 10.24, 17.46], [2.92, 6.08, 17.46], [1.46, 4.09, 17.55], [-1.46, 14.35, 19.46], [0.0, 8.19, 19.54], [-0.0, 12.35, 19.54], [-1.46, 10.36, 19.63], [1.46, 3.98, 21.54], [2.92, 6.15, 21.62], [-2.92, 10.31, 21.62], [1.46, 8.31, 21.71], [-1.5, 10.24, 23.66], [-0.01, 4.05, 23.71], [-0.03, 8.28, 23.7], [-1.29, 14.54, 23.62], [1.58, 8.19, 25.61], [-2.87, 10.31, 25.91], [2.92, 6.18, 25.37], [1.54, 4.23, 25.82], [4.17, 6.0, 27.37], [0.05, 16.34, 27.98], [0.43, 4.76, 27.98], [-1.01, 10.03, 27.84], [4.31, 10.0, 6.74], [-0.41, 12.24, 7.48], [-0.42, 8.0, 7.54], [-1.76, 6.08, 6.9], [-4.37, 7.96, 9.08], [2.94, 10.12, 9.01], [-2.91, 5.97, 9.09], [1.48, 12.29, 9.25], [-1.47, 5.92, 11.13], [-0.02, 16.42, 11.25], [-0.02, 12.22, 11.24], [4.33, 10.24, 11.27], [1.46, 12.17, 13.22], [-2.92, 6.02, 13.3], [2.92, 10.18, 13.3], [-4.38, 8.18, 13.39], [4.38, 10.13, 15.3], [-0.0, 3.97, 15.38], [-0.0, 16.45, 15.38], [-1.46, 6.13, 15.47], [-4.38, 8.08, 17.38], [2.92, 10.24, 17.46], [-2.92, 6.08, 17.46], [1.46, 12.41, 17.55], [-1.46, 6.03, 19.46], [-0.0, 16.52, 19.54], [-0.0, 4.03, 19.54], [4.38, 10.36, 19.63], [1.46, 12.3, 21.54], [-2.92, 6.15, 21.62], [2.92, 10.31, 21.62], [-4.38, 8.31, 21.71], [4.34, 10.25, 23.67], [0.07, 12.31, 23.76], [0.0, 16.63, 23.69], [-1.45, 6.24, 23.79], [-4.45, 8.21, 25.75], [3.07, 10.38, 25.97], [-3.04, 6.2, 25.66], [1.46, 12.47, 26.01], [-1.71, 6.19, 27.69], [0.53, 7.72, 27.93], [-0.0, 12.55, 28.05], [-0.88, 2.5, 27.95], [-2.85, 9.54, 41.06], [-0.45, 11.2, 41.26], [0.99, 9.54, 39.38], [2.49, 7.88, 38.96], [-1.88, 11.2, 38.6], [1.97, 11.2, 36.82], [-0.37, 9.54, 36.8], [-1.89, 11.2, 35.02], [2.47, 7.87, 34.64], [0.98, 9.53, 34.24], [-2.83, 9.55, 32.49], [-0.48, 11.19, 32.43], [1.01, 9.54, 30.54], [2.59, 7.85, 30.3], [-1.9, 11.22, 29.97], [2.99, 4.54, 41.06], [-0.45, 14.53, 41.26], [0.99, 12.87, 39.38], [2.49, 11.2, 38.96], [3.96, 6.21, 38.6], [-3.87, 6.21, 36.82], [-0.37, 12.87, 36.8], [3.95, 6.21, 35.02], [2.47, 11.2, 34.64], [1.0, 12.87, 34.24], [2.95, 4.53, 32.48], [-0.52, 14.51, 32.48], [1.05, 12.88, 30.71], [2.46, 11.19, 30.32], [3.99, 6.21, 29.9], [2.99, 7.87, 41.06], [-0.45, 1.21, 41.26], [-4.85, 7.88, 39.38], [-3.35, 6.21, 38.96], [3.96, 9.54, 38.6], [-3.87, 9.54, 36.82], [5.46, 7.87, 36.8], [3.95, 9.54, 35.02], [-3.37, 6.21, 34.64], [-4.84, 7.87, 34.23], [2.97, 7.88, 32.48], [-0.49, 1.27, 32.43], [-4.78, 7.86, 30.79], [-3.38, 6.21, 30.4], [3.93, 9.54, 29.98], [2.99, 11.2, 41.06], [-0.45, 4.54, 41.26], [0.99, 2.88, 39.38], [-3.35, 9.54, 38.96], [-1.88, 4.55, 38.6], [1.97, 4.55, 36.82], [-0.37, 2.88, 36.8], [-1.89, 4.54, 35.02], [-3.37, 9.54, 34.64], [0.99, 2.88, 34.26], [2.98, 11.2, 32.49], [-0.45, 4.52, 32.35], [1.0, 2.9, 30.48], [-3.38, 9.56, 30.33], [-1.96, 4.49, 29.81], [-2.85, 6.21, 41.06], [-0.45, 7.87, 41.26], [0.99, 6.21, 39.38], [2.49, 4.55, 38.96], [-1.88, 7.88, 38.6], [1.97, 7.88, 36.82], [-0.37, 6.21, 36.8], [-1.89, 7.87, 35.02], [2.47, 4.54, 34.64], [0.97, 6.21, 34.23], [-2.77, 6.2, 32.49], [-0.46, 7.87, 32.35], [1.08, 6.19, 30.52], [2.57, 4.55, 30.31], [-1.99, 7.92, 29.8]], "relaxed_positions_A": [[-1.53, 10.0, 6.74], [-0.41, 3.92, 7.48], [5.42, 8.0, 7.54], [4.08, 6.08, 6.9], [1.47, 7.96, 9.08], [-2.9, 10.12, 9.01], [2.93, 5.97, 9.09], [1.48, 3.97, 9.25], [-1.47, 14.24, 11.13], [-0.02, 8.09, 11.25], [-0.02, 3.9, 11.24], [-1.51, 10.24, 11.27], [1.46, 3.85, 13.22], [2.92, 6.02, 13.3], [-2.92, 10.18, 13.3], [1.46, 8.18, 13.39], [-1.46, 10.13, 15.3], [0.0, 12.29, 15.38], [0.0, 8.13, 15.38], [-1.46, 14.46, 15.47], [1.46, 8.08, 17.38], [-2.92, 10.24, 17.46], [2.92, 6.08, 17.46], [1.46, 4.09, 17.55], [-1.46, 14.35, 19.46], [0.0, 8.19, 19.54], [0.0, 12.35, 19.54], [-1.46, 10.36, 19.63], [1.46, 3.98, 21.54], [2.92, 6.15, 21.62], [-2.92, 10.31, 21.62], [1.46, 8.31, 21.71], [-1.52, 10.24, 23.66], [-0.0, 4.05, 23.73], [-0.02, 8.29, 23.72], [-1.28, 14.54, 23.61], [1.6, 8.21, 25.62], [-2.88, 10.3, 25.92], [2.92, 6.19, 25.35], [1.55, 4.23, 25.84], [4.22, 6.0, 27.34], [0.1, 16.3, 28.02], [0.38, 4.77, 27.98], [-1.0, 10.09, 27.79], [4.31, 10.0, 6.74], [-0.41, 12.24, 7.48], [-0.42, 8.0, 7.54], [-1.76, 6.08, 6.9], [-4.37, 7.96, 9.08], [2.94, 10.12, 9.01], [-2.91, 5.97, 9.09], [1.48, 12.29, 9.25], [-1.47, 5.92, 11.13], [-0.02, 16.42, 11.25], [-0.02, 12.22, 11.24], [4.33, 10.24, 11.27], [1.46, 12.17, 13.22], [-2.92, 6.02, 13.3], [2.92, 10.18, 13.3], [-4.38, 8.18, 13.39], [4.38, 10.13, 15.3], [0.0, 3.97, 15.38], [0.0, 16.45, 15.38], [-1.46, 6.13, 15.47], [-4.38, 8.08, 17.38], [2.92, 10.24, 17.46], [-2.92, 6.08, 17.46], [1.46, 12.41, 17.55], [-1.46, 6.03, 19.46], [0.0, 16.52, 19.54], [0.0, 4.03, 19.54], [4.38, 10.36, 19.63], [1.46, 12.3, 21.54], [-2.92, 6.15, 21.62], [2.92, 10.31, 21.62], [-4.38, 8.31, 21.71], [4.33, 10.25, 23.66], [0.08, 12.3, 23.77], [-0.0, 16.63, 23.69], [-1.44, 6.25, 23.78], [-4.46, 8.21, 25.74], [3.09, 10.41, 25.99], [-3.04, 6.2, 25.67], [1.46, 12.48, 26.01], [-1.69, 6.22, 27.67], [0.51, 7.76, 27.94], [0.01, 12.57, 28.07], [-0.85, 2.47, 27.94], [-2.87, 9.53, 41.06], [-0.47, 11.19, 41.26], [0.97, 9.53, 39.37], [2.47, 7.87, 38.95], [-1.9, 11.2, 38.6], [1.95, 11.2, 36.81], [-0.39, 9.53, 36.8], [-1.91, 11.19, 35.02], [2.45, 7.86, 34.63], [0.96, 9.53, 34.22], [-2.82, 9.53, 32.47], [-0.5, 11.19, 32.42], [1.02, 9.52, 30.61], [2.58, 7.84, 30.27], [-1.92, 11.22, 29.94], [2.97, 4.54, 41.06], [-0.47, 14.52, 41.26], [0.97, 12.86, 39.37], [2.47, 11.2, 38.95], [3.94, 6.2, 38.6], [-3.89, 6.2, 36.81], [-0.39, 12.86, 36.8], [3.93, 6.2, 35.02], [2.45, 11.19, 34.63], [0.98, 12.86, 34.22], [2.98, 4.51, 32.47], [-0.53, 14.5, 32.45], [1.04, 12.88, 30.73], [2.45, 11.16, 30.28], [3.99, 6.2, 29.88], [2.97, 7.86, 41.06], [-0.47, 1.21, 41.26], [-4.87, 7.87, 39.37], [-3.37, 6.2, 38.95], [3.94, 9.53, 38.6], [-3.89, 9.53, 36.81], [5.45, 7.87, 36.8], [3.93, 9.53, 35.02], [-3.39, 6.2, 34.63], [-4.87, 7.86, 34.22], [3.0, 7.89, 32.47], [-0.5, 1.24, 32.42], [-4.79, 7.84, 30.79], [-3.4, 6.2, 30.33], [3.92, 9.52, 29.95], [2.97, 11.19, 41.06], [-0.47, 4.54, 41.26], [0.97, 2.87, 39.37], [-3.37, 9.53, 38.95], [-1.9, 4.54, 38.6], [1.95, 4.54, 36.81], [-0.39, 2.87, 36.8], [-1.91, 4.54, 35.02], [-3.39, 9.53, 34.63], [0.97, 2.87, 34.23], [3.01, 11.19, 32.47], [-0.48, 4.53, 32.36], [0.99, 2.89, 30.53], [-3.4, 9.58, 30.29], [-1.99, 4.49, 29.78], [-2.87, 6.2, 41.06], [-0.47, 7.86, 41.26], [0.97, 6.2, 39.37], [2.47, 4.54, 38.95], [-1.9, 7.87, 38.6], [1.95, 7.87, 36.81], [-0.39, 6.2, 36.8], [-1.91, 7.87, 35.02], [2.45, 4.54, 34.63], [0.96, 6.2, 34.21], [-2.77, 6.2, 32.48], [-0.49, 7.86, 32.36], [1.07, 6.19, 30.53], [2.55, 4.54, 30.29], [-2.01, 7.93, 29.79]], "largest_force_eV_per_A": 0.026}, "notes_on_the_results": {"warnings": ["The Fermi level has reached r²SCAN's own conduction band, whose carriers hold it back, so the barriers are less sure. The edges are read just behind the relaxed atoms."]}, "run_times": ["structure search with the learned potential PET-MAD and D3 (163 atoms): 208 s on 16 vCPUs (Intel Xeon).", "r²SCAN+rVV10 potentials and edges of a bulk crystal in our DFT code (4 atoms): 6 s on 16 vCPUs (AMD EPYC).", "HSE06 band edges of a bulk crystal in our DFT code (4 atoms): 7 s on 16 vCPUs (AMD EPYC).", "r²SCAN+rVV10 relaxation of a slab in our DFT code, 5 runs (75 to 163 atoms): 96 to 946 s each on 16 vCPUs (Intel Xeon).", "r²SCAN+rVV10 single point of a slab in our DFT code, 2 runs (163 atoms): 320 to 529 s each on 60 vCPUs (AMD EPYC, Intel Xeon).", "r²SCAN+rVV10 single point of a slab in our DFT code, 3 runs (75 to 88 atoms): 135 to 241 s each on 16 vCPUs (AMD EPYC, Intel Xeon)."]}